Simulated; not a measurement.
{"property": "local vibrational modes of a defect", "host": "polar orthorhombic HfO₂", "formula": "HfO2", "defect": "C on a site of O paired with a vacancy of O", "symbol": "C_O–v_O", "charge": "+3", "space_group_of_the_host": "Pca2_1", "series": ["Local modes of C on a site of O paired with another defect, in polar orthorhombic HfO₂", "Local modes of C_O–v_O in polar orthorhombic HfO₂, by charge", "Local modes of C_O–v_O(+3) across hosts"], "method": "Every value is calculated by DFT, and not measured, in the plane-wave PAW program VASP 6.6.1, and is in the meta-GGA r²SCAN unless it's under another method's name. The cell has 96 sites, on the lattice of r²SCAN in our DFT code, with one mean-value k-point, a cutoff of 500 eV and the PAW files C_GW_new, Hf_sv_GW and O_GW_new. Its charge has a uniform background, and its forces no correction for that. Each run began with a rough one in PBEsol, from neutral atoms, whose mismatch in charge can set off a BRMIX warning there. The form and spin that it starts from were the lowest at this charge in HSE06, in a search of many sites, shapes and spins in our DFT code, on an earlier build, in which this charge is stable for some Fermi levels. That leaves out states whose carrier spreads into the host's bands. Such a search misses a lower form in about 4% of cases. r²SCAN relaxed that start, and moved the light atom (C#1) by ±0.02 Å along three axes. The other force constants began as the perfect supercell's in r²SCAN, with guessed springs for new bonds. Those that a local mode needs were then calculated, by further moves along it, until at least 95% of it lay along calculated moves. That analysis is by our own code. To compare methods, the screened hybrid HSE06 and the GGAs PBEsol and RPBE were each set to relax the defect in that cell, and to move it there along the highest of those modes, up to three (only the highest of a degenerate set), allowing for a small change in their shape. All keep that one lattice. Each method's own would change its values. There is no dispersion term, spin–orbit coupling, temperature or zero-point expansion of the lattice.", "lab_check": "For modes of heavier atoms, r²SCAN passed a check against 45 measured lines in semiconductors, with none in an oxide. It found no mode for one. Its harmonic values of the rest were 2.0% off on average and 9% at worst, and its changes between defects in one host were 8% off, with the right sign in 269 of the 270 that were over 3%. HSE06 was about 2% off, and PBEsol and RPBE 3 to 4% too low. Over both H and heavier atoms, 45 isotope shifts were 4.6% off. Most of the measured lines were read in abstracts, reviews and tables, and no mode in a gap of the host's bands was among them.", "known_error": "In 95 defects in oxides, nitrides and other crystals with wide gaps, a cell of about twice this size changed local modes by 0.5% on average and 2.6% at most, but for one that relaxed otherwise. A 2×2×2 k-mesh changed those of about 120 defects by 0.2% on average and 3% at most. Harder PAW files at 950 eV changed 115 defects' modes by 0.5% on average and 7% at most. Moving every atom changed three defects' by at most 0.2%. A mode near a band's edge can count as local in one cell and not in another, and one can be missed if it's weakly localised, above all in a gap, or if it lies mostly on a displaced neighbour. Under 1,000 cm⁻¹ HSE06's values, which come from its forces, are now and then rough. ", "definitions": "A local mode here lies outside the perfect crystal's phonon bands (over 1% above their top, or in a gap and 2.5% clear of them), and has at least 30% of its kinetic energy on the light atoms and their neighbours. The defect's other atoms may have modes of their own, which are given apart, and only where they were calculated and lie over 2% above the bands. The point group is that of the atoms within about 3 Å of the defect, to 0.05 Å. Modes that it makes degenerate are given as one, at their mean, since the cell's shape and its k-points can split them, and can lower the point group too. Wavenumbers are harmonic unless they're called anharmonic, and are for each element's commonest isotope. Whether a mode shows in infrared absorption or Raman scattering isn't calculated. A light atom's force constants and own wavenumbers are with every other atom held, along its three principal axes, and aren't lines of a spectrum. Its quartiles are those of the wavenumbers among which its kinetic energy along that axis is shared once all atoms move. Inside the host's bands these are rough, since they rest mostly on the perfect crystal's force constants, and are no sharp lines. A small v is a vacancy.", "structure_in_r²SCAN": {"shape": "One C lies between the sites, with 1 O at 1.41 Å and 3 Hf at 2.20 to 2.52 Å. A 3-fold site of O is empty, 1.24 Å from the C. A 4-fold site of O is empty, 1.80 Å from the C. The two empty sites are 2.82 Å apart.", "point_group": "C1", "atoms_Å": {"C#1": "0.000 0.000 0.000", "O#2": "-1.385 -0.254 0.127", "Hf#3": "1.798 0.783 1.001", "Hf#4": "-1.293 0.759 -1.794", "Hf#5": "-0.991 -2.079 1.032"}, "largest_force_left_eV/Å": 0.01}, "electrons_in_r²SCAN": {"net_spin_μB": 1, "moments_in_the_atoms'_spheres_μB": {"C#1": 0.4, "O#2": 0.08, "Hf#3": 0.09}, "least_gap_within_one_spin_at_the_k_point_eV": 2.01, "energies_of_other_net_spins_above_it_unrelaxed_eV": {"3 μB": 2.93}}, "top_of_the_host's_phonon_bands_in_r²SCAN": "786 cm⁻¹, from the force constants of a perfect cell of 144 sites. Those lack the long-range field of the longest longitudinal optical waves, which may lie higher, or in a gap. Without that field a gap among the optical bands can also close, and a mode in it then isn't listed.", "local_modes": [{"r²SCAN_wavenumber_cm⁻¹": 1031, "degeneracy": 1, "lies": "31% above the host's phonon bands", "motion": "It mainly stretches O#2–C#1.", "shares_of_its_kinetic_energy": {"C#1": 0.68, "O#2": 0.3}, "moves_for_a_longest_of_1": {"C#1": "0.96 0.25 0.09", "O#2": "-0.56 -0.11 0.07"}, "changes_of_bonds_with_those_moves": {"C#1–O#2": 1.56, "C#1–Hf#3": -0.93, "C#1–Hf#4": 0.53, "C#1–Hf#5": 0.55}, "isotopes_in_r²SCAN": [{"change": "¹³C in place of ¹²C at C#1", "wavenumber_cm⁻¹": 1004, "shift_cm⁻¹": -27.4}, {"change": "¹⁸O in place of ¹⁶O at O#2", "wavenumber_cm⁻¹": 1014, "shift_cm⁻¹": -17.5}], "by_method_cm⁻¹": {"r²SCAN": 1031, "HSE06": 1093, "PBEsol": 1068, "RPBE": 1029}, "methods'_range_as_%_of_their_mean": 6.1}], "light_atoms_in_r²SCAN": [{"atom": "C#1", "neighbours_Å": {"O#2": 1.414, "Hf#3": 2.202, "Hf#4": 2.338, "Hf#5": 2.524}, "principal_axes": [{"axis": "-0.95 -0.27 -0.15", "force_constant_eV/Å²": 33.9, "own_wavenumber_cm⁻¹": 877, "quartiles_cm⁻¹": [480, 1030, 1030]}, {"axis": "-0.13 -0.09 0.99", "force_constant_eV/Å²": 9.24, "own_wavenumber_cm⁻¹": 458, "quartiles_cm⁻¹": [370, 480, 510]}, {"axis": "-0.28 0.96 0.05", "force_constant_eV/Å²": 4.95, "own_wavenumber_cm⁻¹": 335, "quartiles_cm⁻¹": [240, 300, 390]}]}], "bonds_by_method_Å": {"C#1–O#2": {"r²SCAN": 1.414, "HSE06": 1.396, "PBEsol": 1.396, "RPBE": 1.416}}, "host_crystal": {"primitive_cell_Å": ["0.0000 5.0301 0.0000", "0.0000 0.0000 5.0588", "5.2461 0.0000 0.0000"], "supercell_matrices": {"96 sites": [[0, 0, 2], [1, 2, 0], [-2, 0, 1]]}}, "run_times": ["r²SCAN relaxation, force constants and local modes, in VASP, in the small cell (95 atoms): 3,802 s on 32 vCPUs (AMD EPYC).", "HSE06 relaxation and displacements, in VASP, in the small cell (95 atoms): 12,896 s on 32 vCPUs (AMD EPYC).", "PBEsol relaxation and displacements, in VASP, in the small cell (95 atoms): 770 s on 32 vCPUs (Intel Xeon).", "RPBE relaxation and displacements, in VASP, in the small cell (95 atoms): 1,981 s on 32 vCPUs (AMD EPYC).", "r²SCAN single point at another spin, in VASP, in the small cell (95 atoms): 210 s on 32 vCPUs (AMD EPYC)."]}